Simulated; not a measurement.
{"material": "P-3m1 AgBiS₂(10-10) on P4mm PbTiO₃(100)", "family": "junctions of semiconductors and insulators", "design": {"substrate": "PbTiO3", "film": "AgBiS2", "fit": 1}, "method": "Our DFT code. r²SCAN+rVV10 with PAW at 480 eV and a dipole correction, on two stoichiometric slabs that meet at one interface, in vacuum. A metal's slab is about 12 Å thick, and another's about 18 to 22 Å, or less in the densest crystals. The learned potential PET-MAD, with D3, thins the strained film, relaxes each slab's far face, and searches the placings of a few stored endings. It moves a magnetic metal, and some other magnets, only as a whole, and those thin as a usual metal does. For up to three pairs of endings, DFT then relaxes up to 6 Å on each side of the interface, with the rest of the film rigid, and the same atoms of each slab alone. The values are those of the pair with the highest work of separation less the cost of its two cuts, which is the potential's less what the bare slabs gain in DFT. Band edges are the unstrained bulk crystals' in HSE06, plus spin–orbit shifts from r²SCAN in VASP where an element is as heavy as Cu (in a magnet, only with Se, Br, Te or I). They are lined up by the atoms' potentials in each slab's middle, and followed to the interface along any field there. Where a metal's carriers enter r²SCAN's own bands, they are read just behind the relaxed atoms. The crystals were relaxed once beforehand in VASP's r²SCAN+rVV10, and PET-MAD ranked their faces.", "check_against_measurements": {"summary": "The valence offsets were compared with published measurements on 103 pairs, whatever face was measured, and the conduction offsets on 40, many of them derived from measured gaps. They were 0.91 and 0.93 eV off (root mean square). Half of the valence offsets were within 0.38 eV, but 19 missed by over 1 eV, and the worst by 3.9 eV. Sorted afterwards, those with a face that is said to be made neutral by a partly filled plane, or with a warning of a field, did no better than predicting no change, and those with a gap of over 6 eV were about 1.2 eV off. The work and the dipole are unchecked. About a fifth of the library was added after this comparison: most of its magnets, ordered alloys and semimetals, every crystal of over 24 atoms, and those with Pr, Nd or a noble gas.", "properties": {"valence offset": {"bar": "missed, with a mean error in a change of 0.92 eV, against a bar of 0.35 and 1.76 for predicting no change", "least_change_taken_as_resolved": "0.95 eV"}, "conduction offset": {"bar": "missed, with a mean error in a change of 0.70 eV, against a bar of 0.35 and 1.42 for predicting no change", "least_change_taken_as_resolved": "0.95 eV"}}}, "no_result": "The band edges of bulk AgBiS₂ couldn't be calculated, so no DFT was run on the interface. The electrons did not reach self-consistency.", "run_times": ["r²SCAN+rVV10 potentials and edges of a bulk crystal in our DFT code, 2 runs (5 to 12 atoms): 4 to 5 s each on 16 vCPUs (AMD EPYC).", "HSE06 band edges of a bulk crystal in our DFT code, 2 runs (5 to 12 atoms): 10 to 21 s each on 16 vCPUs (AMD EPYC, Intel Xeon).", "structure search with the learned potential PET-MAD and D3 (209 atoms): 898 s on 16 vCPUs (AMD EPYC)."]}